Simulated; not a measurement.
{"property": "segregation of a dopant, solute or vacancy to a planar fault", "host": "SiC", "host_structure": "zinc-blende", "fault": "coherent twin boundary on (1 1 1)", "guest": "V on a site of Si, at a charge of +1", "series": ["Guests on sites of Si at the coherent twin boundary on (1 1 1) in zinc-blende SiC"], "definition": "A segregation energy is that of the cell with the guest at a site, less that with it at the reference, 8.5 Å from the fault's middle. A negative one means that the fault binds the guest. The twin is a rotated one, which keeps the crystal's polarity. The cell has a uniform background of opposite charge, and no free carriers. The record is for this charge alone, which needn't be the stable one. The fault is polar: in r²SCAN an electron's potential energy steps by +0.128 eV across it, as the height rises towards the cation face. So a positive guest lies 0.128 eV higher anywhere below the fault, until free carriers screen the step. Its energies are shifted to count from the crystal on the other side, with the repeated cell's own field taken out. Every method takes r²SCAN's step, so they agree more than they otherwise would.", "method": "r²SCAN, with plane waves and PAW, in a fixed periodic cell of 336 sites, in which the faults lie 18 Å apart and the guest 10.7 Å from its images. The learned potential PET-MAD, which knows no charge, relaxed 24 starts, with the guest or its neighbours pushed off each site. r²SCAN relaxed every atom, from each ideal site, shaken and without symmetry. The plane waves faded out smoothly about a cutoff of 390 eV, with Gaussian smearing of 0.01 eV, and energies are taken to zero width. The k-mesh was 2×2×1, shifted off Γ. The DFT code's search for lower electronic states ran on each final structure, and included magnetic ones. HSE06 and PBEsol repeated the main sites as single points on r²SCAN's structures, at 390 and 390 eV. The structures were scaled by 1.000 for PBEsol, which brings the pure host to that functional's own volume. There is no spin–orbit coupling, and no vibration or temperature. Neighbours are listed out to 2.30 Å, or to 1.22 times the nearest one's distance if that is more.", "known_errors": "No segregation energy has been checked against a measurement. Wider or longer cells moved ten guests' energies by 0.003 eV (3%) on average, and at most by 0.019. A search with about three times the starts, and harder shakes, changed one of 32 cases drawn at random by over 0.01 eV: an interstitial H, by 0.08. None of those guests had a lone pair.", "segregation_energy_on_the_site_nearest_the_fault's_middle_eV": {"r2SCAN": 0.112, "HSE06": 0.106, "PBEsol": 0.119}, "agreement": "The methods agree on the sign. They span 0.013, or 12% of their mean size.", "lowest_site_near_the_fault": {"height_ang": 4.09, "segregation_energy_eV": {"r2SCAN": 0.024, "HSE06": 0.019, "PBEsol": 0.031}}, "sites": [{"height_ang": -0.95, "segregation_energy_eV": {"r2SCAN": 0.112, "HSE06": 0.106, "PBEsol": 0.119}, "r2SCAN": {"without_the_guest": {"stacking": "hexagonal", "neighbours_ang": "3 C at 1.888, 1 C at 1.893", "bader_charge_e": 2.88}, "neighbours_ang": "1 C at 1.906, 3 C at 1.924", "move_off_the_site_ang": 0.01, "bader_charge_e": 1.7, "gap_on_a_mesh_that_misses_the_band_edges_eV": 1.05}}, {"height_ang": 1.57, "segregation_energy_eV": {"r2SCAN": 0.057, "HSE06": 0.062, "PBEsol": 0.082}, "r2SCAN": {"without_the_guest": {"stacking": "cubic", "neighbours_ang": "4 C at 1.885", "bader_charge_e": 2.9}, "neighbours_ang": "4 C at 1.924", "move_off_the_site_ang": 0.04, "bader_charge_e": 1.72, "gap_on_a_mesh_that_misses_the_band_edges_eV": 1.04}}, {"height_ang": -3.47, "segregation_energy_eV": {"r2SCAN": 0.129}, "r2SCAN": {"without_the_guest": {"stacking": "cubic", "neighbours_ang": "4 C at 1.886", "bader_charge_e": 2.89}, "neighbours_ang": "4 C at 1.920", "move_off_the_site_ang": 0.0, "bader_charge_e": 1.7, "gap_on_a_mesh_that_misses_the_band_edges_eV": 1.05}}, {"height_ang": 4.09, "segregation_energy_eV": {"r2SCAN": 0.024, "HSE06": 0.019, "PBEsol": 0.031}, "r2SCAN": {"without_the_guest": {"stacking": "cubic", "neighbours_ang": "4 C at 1.886", "bader_charge_e": 2.89}, "neighbours_ang": "4 C at 1.920", "move_off_the_site_ang": 0.0, "bader_charge_e": 1.7, "gap_on_a_mesh_that_misses_the_band_edges_eV": 1.08}}, {"height_ang": 6.6, "segregation_energy_eV": {"r2SCAN": 0.004}, "r2SCAN": {"without_the_guest": {"stacking": "cubic", "neighbours_ang": "4 C at 1.886", "bader_charge_e": 2.89}, "neighbours_ang": "4 C at 1.920", "move_off_the_site_ang": 0.0, "bader_charge_e": 1.7, "gap_on_a_mesh_that_misses_the_band_edges_eV": 1.09}}, {"height_ang": -8.5, "role": "the reference", "stands_at_eV": 0.128, "r2SCAN": {"without_the_guest": {"stacking": "cubic", "neighbours_ang": "4 C at 1.886", "bader_charge_e": 2.89}, "neighbours_ang": "4 C at 1.920", "move_off_the_site_ang": 0.0, "bader_charge_e": 1.7, "gap_on_a_mesh_that_misses_the_band_edges_eV": 1.09}}], "clean_fault_r2SCAN": {"energy_mJ_per_m2": -2.4, "expansion_along_the_normal_ang": 0.007, "volume_for_each_site_ang3": 10.34}, "perfect_crystal_r2SCAN": {"space_group": "F-43m (216)", "unstrained_cell_to_which_the_indices_refer": {"a_ang": 4.356, "b_ang": 4.356, "c_ang": 4.356, "alpha": 90.0, "beta": 90.0, "gamma": 90.0}, "bulk_modulus_at_fixed_shape_and_sites_GPa": 227, "unstrained_gap_eV": 1.72}, "structures_r2SCAN": {"about": "The atoms are those nearest the guest, in Å from it, with z along the fault's normal.", "cell_ang": [[9.241, -5.336, 0.0], [0.0, 10.671, 0.0], [0.0, 0.0, 35.227]], "at_a_height_of_-0.95_ang": ["V 0.000 0.000 0.000", "C 0.000 0.000 1.906", "C 1.569 0.906 -0.647", "C 0.000 -1.812 -0.647", "C -1.569 0.906 -0.647", "Si 1.539 2.693 0.006", "Si 3.102 -0.014 0.006", "Si -1.563 -2.679 0.006", "Si 1.563 -2.679 0.006", "Si -3.102 -0.014 0.006", "Si -1.539 2.693 0.006", "Si 1.568 0.905 2.524", "Si 0.000 -1.811 2.524", "Si -1.568 0.905 2.524", "Si 1.539 0.888 -2.557", "Si 0.000 -1.777 -2.557", "Si -1.539 0.888 -2.557"], "at_the_reference": ["V 0.000 0.000 0.000", "C 0.000 0.000 1.920", "C 1.567 0.905 -0.640", "C 0.000 -1.810 -0.640", "C -1.567 0.905 -0.640", "Si 3.101 -0.016 0.012", "Si -1.564 -2.678 0.011", "Si 1.564 -2.678 0.011", "Si 1.537 2.694 0.012", "Si -3.102 -0.016 0.011", "Si -1.537 2.694 0.011", "Si -1.564 -0.903 2.529", "Si 1.564 -0.903 2.529", "Si 1.538 0.888 -2.550", "Si 0.000 -1.776 -2.550", "Si 0.000 1.806 2.529", "Si -1.539 0.889 -2.550"]}, "run_times": ["r²SCAN relaxation of the perfect crystal, in the DFT code (2 atoms): 8 s on 8 vCPUs (AMD EPYC).", "r²SCAN relaxation of a fault, with single points of it and of the perfect crystal, in the DFT code, 2 runs (28 to 56 atoms): 40 to 128 s each on 16 vCPUs (AMD EPYC).", "a search of a guest's sites and forms on the learned potential PET-MAD (336 atoms): 191 s on 16 vCPUs (AMD EPYC).", "r²SCAN runs of the wide cell without a guest, in the DFT code, 2 runs (336 atoms): 31 to 84 s each on 16 vCPUs (AMD EPYC, AMD EPYC 9755).", "r²SCAN relaxation and single point of a guest at one site, in the DFT code, 6 runs (336 atoms): 460 to 1,816 s each on 16 vCPUs (AMD EPYC, Intel Xeon).", "HSE06 single points on r²SCAN's structures, in the DFT code (336 atoms): 4,917 s on 32 vCPUs (Intel Xeon).", "PBEsol search for the perfect crystal's volume, in the DFT code (2 atoms): 3 s on 8 vCPUs (AMD EPYC).", "PBEsol single points on r²SCAN's structures, in the DFT code, 4 runs (336 atoms): 218 to 537 s each on 16 vCPUs (AMD EPYC, Intel Xeon)."]}